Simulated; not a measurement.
{"formula": "CsZn5Cl11", "space_group": "C2/m", "property": "effective masses", "method": {"name": "r²SCAN+rVV10 without spin–orbit coupling or phonons, as the bare bands' conductivity masses, averaged over each edge's carriers at 300 K", "program": "The DFT code and BoltzTraP2 26.3.1", "known_error": "In our tests against HSE06 with spin–orbit coupling, r²SCAN's mean masses were 8% off for the electrons of 12 semiconductors and 13% off for the holes of nine, which were mostly too light."}, "notes": ["A carrier's mass is the harmonic mean over directions.", "The distance to the next band is the least at one k-point, among the states within 0.1 eV of the edge.", "Coordinates of k are in the reciprocal axes of the conventional cell.", "The remaining notes are on the crystal's structure and ground state.", "The gap of a halide in r²SCAN+rVV10 is typically 25 to 35% too narrow, by our tests."], "caution": "The crystal's structure or ground state is in some doubt; see the notes after the results.", "structure": {"cell": {"a": 9.888, "b": 13.13, "c": 7.382, "beta": 118.8}, "sites": [["Cs", "2a", 0, 0, 0], ["Zn", "2b", 0, 0.5, 0], ["Zn", "8j", 0.2328, 0.1418, 0.6203], ["Cl", "2c", 0, 0, 0.5], ["Cl", "4i", 0.3742, 0, 0.5945], ["Cl", "8j", 0.0768, 0.22, 0.3229], ["Cl", "8j", 0.1907, 0.3738, 0.04]], "relaxed_in": "r²SCAN+rVV10", "starting_structure": "a guess, made by putting other elements into another crystal's structure, and relaxing or resizing it with learned potentials"}, "values": {"electron_mass_mₑ": 0.44, "electron_masses_by_direction_mₑ": {"at 19° from the normal to the bc plane": 0.4, "along b": 0.44, "at 19° from c": 0.48}, "electron_density_of_states_mass_mₑ": 0.43, "effective_density_of_conduction_states_at_300_K_per_cm3": 7.1e+18, "conduction_bottom_at": "Γ", "distance_to_the_next_conduction_band_eV": 0.81, "hole_mass_mₑ": 2.0, "hole_masses_by_direction_mₑ": {"along b": 1.1, "at 3° from the normal to the bc plane": 2.2, "at 3° from c": 11}, "hole_density_of_states_mass_mₑ": 3.6, "effective_density_of_valence_states_at_300_K_per_cm3": 1.7e+20, "valence_top_at": "zone-boundary point k = (1, 0, −0.5)", "distance_to_the_next_valence_band_eV": 0.02}, "ground_state": {"method": "r²SCAN+rVV10", "program": "dft", "energy_above_hull_meV_per_atom": 63, "magnetic_order": "none"}, "notes_on_the_results": {"notes": ["The remaining notes are on the crystal's structure and ground state.", "The crystal's strongest bonds, judged by their lengths, formed layers before its relaxation, and now form a three-dimensional network."]}, "run_times": {"this_property": ["r²SCAN+rVV10 single point with band energies, 5 runs (17 atoms, 3×3×3 k-mesh): from 5 s (bands at 48 k-points) to 15 s (bands at 320 k-points) on 16 vCPUs (AMD EPYC), summing to 56 s.", "r²SCAN+rVV10 single point with band energies (17 atoms, 3×3×3 k-mesh, bands at 1 k-point): 7 s on 4 vCPUs (AMD EPYC).", "BoltzTraP2, band interpolation and Boltzmann transport (17 atoms, 6 bands, 556 irreducible k-points): 4 s on 4 vCPUs (AMD EPYC).", "Together these used 16 vCPU-minutes."]}}